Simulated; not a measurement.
{"formula": "Sc4Mg3Al", "space_group": "R-3m", "property": "Bader charges", "method": {"name": "r²SCAN, with Bader's analysis of the density", "program": "our DFT code", "known_error": "In our tests on over 100 crystals, our DFT code's and VASP's mean charges of an element differed by 0.01 e in the median, and by about 0.3 e at most, in perchlorates, where our DFT code's match a calculation with all the electrons."}, "notes": ["Sites are numbered by element in the order of the structure's list, and are given only where an element's atoms differ by 0.05 e or more.", "A Bader charge is not an oxidation state: in a salt it's usually smaller, and in an alloy it also counts how the atoms share the space.", "Our own script averages the atoms' charges, and gives any maximum of the density on a bond between two like atoms of a non-metal or metalloid to those atoms.", "Electrons between the atoms, as in an electride, count as an atom's unless the density has a maximum there."], "structure": {"cell": {"a": 4.995, "c": 24.479}, "sites": [["Sc", "6c", 0, 0, 0.1282], ["Sc", "6c", 0, 0, 0.3786], ["Mg", "3a", 0, 0, 0], ["Mg", "6c", 0, 0, 0.2527], ["Al", "3b", 0, 0, 0.5]], "relaxed_in": "r²SCAN", "starting_structure": "a guess, made by putting other elements into a known structure and scaling its cell"}, "values": {"mean_charges_e": {"Sc": 1.07, "Mg": -0.37, "Al": -3.19}, "charges_of_unlike_sites_e": {"Sc1": 1.15, "Sc2": 0.99, "Mg1": 0.36, "Mg2": -0.73}, "mean_basin_volumes_Å3": {"Sc": 16.2, "Mg": 22.4, "Al": 44.3}}, "ground_state": {"method": "r²SCAN", "program": "our DFT code", "energy_above_hull_meV_per_atom": 7, "magnetic_order": "none"}, "run_times": {"this_property": ["Our DFT code, r²SCAN single point with Bader charges (8 atoms, 500 k-points): 14 s on 4 vCPUs (AMD EPYC)."]}}